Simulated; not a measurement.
{"series": "Wet etching by NH₂O⁻, with 3 further water molecules: Si–H, with H or GeH₃ on the centre", "what_changes": "the number of GeH₃ groups on the centre", "about": "These values are gathered from the members' own records, and the series may have further members that aren't given here. A pair of members is compared in the methods that have both. The methods disagree on it if two put it in opposite orders, each by more than any stated margin, and it's otherwise too close to tell if one is within that margin. Signs are counted likewise. A percentage is null where the mean size is within the margin. Agreement between methods doesn't show that they're right.", "quantities": [{"quantity": "the free-energy barrier at 25 °C, in kJ/mol, as the largest rise from the separate reactants, their complex or an intermediate", "methods_and_checks": ["Each cluster is a free molecule, whose name gives the bond that breaks after a dash, or as atoms 1 and 2 of its SMILES, and one step's rate isn't a film's etch rate. The functionals' values are def2-TZVPD single points by PySCF 2.15.1, in SMD water unless another continuum is named, on B3LYP-D4's structures, which a learned potential proposed, and with B3LYP-D4's vibrations. Any CCSD(T) is Psi4 1.11's DLPNO, with MP2's correction to the basis limit and ωB97M-V's solvation. The separate reactants are the cluster alone, and the etchant with its waters, each at 1 mol/L but for water, which is pure. Every method's barrier is along the path whose top is the lowest found by ωB97M-V, though it may start from a minimum beside that path, and every method's highest free energy is on that same path, which needn't be the lowest by the other methods. These calculations missed their check against measurements. ωB97M-V's barriers are 13 kJ/mol (17%) off on average for molecules in water, and order 49 of 53 clearly different pairs rightly, but its differences are about as far off as the measured ones are large. Against films' etch rates it's 27 kJ/mol (30%) off for Si, Ge and their compounds, and 44 (54%) too low for metals' oxides. It orders only 24 of 35 clear pairs of films rightly, and wrongly makes nitride faster than silica in dilute HF, and Ge slower than Si in H₂O₂."], "members": [{"member": "SiH₃–H", "note": "Associative.", "ωB97M-V": 76.2, "PBE0-D3(BJ)": 70.1, "r²SCAN-D4": 63.5, "LC-ωPBE-D3(BJ)": 79.9, "CCSD(T)": 85.8, "ωB97M-V in C-PCM": 72.9}, {"member": "SiH₂(GeH₃)–H", "note": "Associative. Its record lists a doubt.", "ωB97M-V": 79.1, "PBE0-D3(BJ)": 75.2, "r²SCAN-D4": 67.1, "LC-ωPBE-D3(BJ)": 82.8, "CCSD(T)": 90.3, "ωB97M-V in C-PCM": 75.3}, {"member": "SiH(GeH₃)₂–H", "note": "Associative.", "ωB97M-V": 83.0, "PBE0-D3(BJ)": 80.0, "r²SCAN-D4": 71.2, "LC-ωPBE-D3(BJ)": 86.9, "ωB97M-V in C-PCM": 78.0}, {"member": "Si(GeH₃)₃–H", "note": "Associative. Its record lists a doubt.", "ωB97M-V": 83.8, "PBE0-D3(BJ)": 80.7, "r²SCAN-D4": 73.8, "LC-ωPBE-D3(BJ)": 85.6}]}, {"quantity": "the path's highest free energy above the separate reactants at 25 °C, in kJ/mol", "methods_and_checks": ["Each cluster is a free molecule, whose name gives the bond that breaks after a dash, or as atoms 1 and 2 of its SMILES, and one step's rate isn't a film's etch rate. The functionals' values are def2-TZVPD single points by PySCF 2.15.1, in SMD water unless another continuum is named, on B3LYP-D4's structures, which a learned potential proposed, and with B3LYP-D4's vibrations. Any CCSD(T) is Psi4 1.11's DLPNO, with MP2's correction to the basis limit and ωB97M-V's solvation. The separate reactants are the cluster alone, and the etchant with its waters, each at 1 mol/L but for water, which is pure. Every method's barrier is along the path whose top is the lowest found by ωB97M-V, though it may start from a minimum beside that path, and every method's highest free energy is on that same path, which needn't be the lowest by the other methods. These calculations missed their check against measurements. ωB97M-V's barriers are 13 kJ/mol (17%) off on average for molecules in water, and order 49 of 53 clearly different pairs rightly, but its differences are about as far off as the measured ones are large. Against films' etch rates it's 27 kJ/mol (30%) off for Si, Ge and their compounds, and 44 (54%) too low for metals' oxides. It orders only 24 of 35 clear pairs of films rightly, and wrongly makes nitride faster than silica in dilute HF, and Ge slower than Si in H₂O₂."], "members": [{"member": "SiH₃–H", "ωB97M-V": 76.2, "PBE0-D3(BJ)": 70.1, "r²SCAN-D4": 63.5, "LC-ωPBE-D3(BJ)": 79.9, "CCSD(T)": 85.8, "ωB97M-V in C-PCM": 72.9}, {"member": "SiH₂(GeH₃)–H", "ωB97M-V": 79.1, "PBE0-D3(BJ)": 75.2, "r²SCAN-D4": 67.1, "LC-ωPBE-D3(BJ)": 82.8, "CCSD(T)": 90.3, "ωB97M-V in C-PCM": 75.3}, {"member": "SiH(GeH₃)₂–H", "ωB97M-V": 83.0, "PBE0-D3(BJ)": 80.0, "r²SCAN-D4": 71.2, "LC-ωPBE-D3(BJ)": 86.9, "ωB97M-V in C-PCM": 78.0}, {"member": "Si(GeH₃)₃–H", "ωB97M-V": 83.8, "PBE0-D3(BJ)": 80.7, "r²SCAN-D4": 73.8, "LC-ωPBE-D3(BJ)": 85.6}]}]}